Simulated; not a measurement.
{"formula": "SrCdGeSe4", "space_group": "Ama2", "property": "Bader charges", "method": {"name": "r²SCAN+rVV10, with Bader's analysis of the density", "program": "our DFT code", "known_error": "In our tests on over 100 crystals, our DFT code's and VASP's mean charges of an element differed by 0.01 e in the median, and by about 0.3 e at most, in perchlorates, where our DFT code's match a calculation with all the electrons."}, "notes": ["A Bader charge is not an oxidation state: in a salt it's usually smaller, and in an alloy it also counts how the atoms share the space.", "Our own script averages the atoms' charges, and gives any maximum of the density on a bond between two like atoms of a non-metal or metalloid to those atoms.", "The remaining notes are on the crystal's structure and ground state.", "The gap in r²SCAN+rVV10 is typically 20 to 30% too narrow, by our tests."], "values": {"mean_charges_e": {"Sr": 1.55, "Cd": 0.82, "Ge": 1.04, "Se": -0.85}, "mean_basin_volumes_Å3": {"Sr": 19.9, "Cd": 21.0, "Ge": 14.9, "Se": 34.0}}, "structure": {"cell": {"a": 10.827, "b": 10.683, "c": 6.689}, "sites": [["Sr", "4a", 0, 0, 0], ["Cd", "4b", 0.25, 0.1656, 0.4368], ["Ge", "4b", 0.25, 0.2806, 0.9873], ["Se", "4b", 0.25, 0.0896, 0.8028], ["Se", "4b", 0.25, 0.4365, 0.7436], ["Se", "8c", 0.0754, 0.2698, 0.201]], "relaxed_in": "r²SCAN+rVV10", "starting_structure": "a guess, made by putting other elements into another crystal's structure, and relaxing or resizing it with learned potentials"}, "ground_state": {"method": "r²SCAN+rVV10", "program": "our DFT code", "energy_above_hull_meV_per_atom": 0, "magnetic_order": "none"}, "run_times": {"this_property": ["Our DFT code, r²SCAN+rVV10 single point with Bader charges (14 atoms, 108 k-points): 1.8 min on 4 vCPUs (Intel Xeon)."]}}